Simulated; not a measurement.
{"reaction": "RhH(CO)4 + N2H4 → Rh(NH2NH)(CO)4 + H2", "what": "Protolysis in the gas: the NH2NH of N2H4 takes the place of H on Rh, and that leaves with its H.", "about": "One reaction of two uncharged molecules in the gas. The first is a precursor for atomic layer or chemical vapour deposition, a fragment of one or the product of its earlier exchanges, and the other a co-reactant, etchant, by-product or radical that it may meet. Such reactions run where doses overlap, and are only analogues of those on a surface. The reaction was listed by rule, so the same pair may react faster in another way, and its molecules may never have been made. Each is taken as a monomer, though some, such as BH3 and many of Al's, dimerise. Formulas show which atoms are joined, and no multiple bonds.", "method": {"program": "PySCF 2.15.1, in Gaussian basis sets with density fitting. Elements beyond Kr have scalar-relativistic core potentials, and lighter ones no relativity.", "search": "The learned potential OrbMol-v2 searched each molecule's shapes, conformers and spins. It sought the path from random guesses with the bonds half made, and by drawing the free molecules together, and followed each saddle down on both sides. Isomers of one complex are taken to interconvert freely.", "structures": "The lowest few forms of each molecule and the lowest path's saddles were relaxed in ωB97X-D3(BJ), in def2-TZVP with def2-SVP on C and H. So were that path's intermediates, and the reactants' complex and the deepest one where the potential binds them by over 34 kJ/mol, in one whole spin. That functional also gave the harmonic vibrations (by finite differences), the dipoles, the Mayer bond orders and the Hirshfeld charges, whose free atoms are spherical, spin-restricted Hartree–Fock ones.", "energies": "Single points on those structures in def2-TZVPD, with no counterpoise correction. ωB97M-V is the main method, and each molecule has the spin that is lowest in it. Open shells are unrestricted, and so is a singlet saddle, pair's complex or molecule with a partly filled d shell, where ωB97X-D3(BJ) finds that lower. Those states were tested for stability only in that functional, from which the others start. The d⁰ molecules of Cr, Ru and Os were tested too, unless a doubt says otherwise, but are taken as open shells only where all four functionals prefer that by 8 kJ/mol or more, since exact exchange favours it. Other singlet molecules are restricted and untested. r²SCAN has no exact exchange, and usually puts barriers too low. Spin–orbit coupling is left out, but for the levels of free O, OH and halogen atoms, which are from separate first-order PBE0 runs in our DFT code.", "CCSD(T)": "On restricted Hartree–Fock orbitals with a frozen core, in def2-TZVPP, plus MP2's change on going to def2-QZVPP. It isn't extrapolated to a complete basis. Transition metals' outer s and p shells, and the d shells of Ga to Br and In to I, are correlated in these valence bases with no counterpoise correction, which overbinds their saddles and complexes (by up to 26 kJ/mol, or 39%, in a few tests in MP2).", "thermal_terms": "Ideal gases at 1 bar, of rigid rotors with unscaled harmonic vibrations, each in one conformer. The entropy of modes under about 100 cm⁻¹ is damped by Grimme's formula. All the methods share these terms."}, "known_errors": ["Against measurements on small molecules, ωB97M-V missed three of our five marks. Its reaction enthalpies are off by 7 kJ/mol on average (8%) in 27 cases with no transition metal, which passed, and by 20 (24%) in 14 with one, which missed. Its 16 rates of abstraction are off threefold on average, which passed. Its 12 other rates are off twentyfold, and their changes between like cases by 106%, which missed. The worst are its only two of transition metals: Ti(NMe2)4 with NH3 is ten million times too slow, for no known reason, and Fe(CO)4 with H2, which changes spin, 20,000 times too fast. Its 20 activation energies are off by 7 kJ/mol (42%), which missed. In that order CCSD(T), which lacks that Ti case, is off by 6%, 16%, elevenfold, eightfold and 21%. Four more cases have no calculated rate. Nearly all the rates are of silanes and germanes, and none is of Mo, W, Ru, Rh or Ir, nor of an exchange between centres, a silylation, an addition to an oxo or a transfer of O.", "In 47 random cases with a rate, most of them small, a separate search from other random starts gave one over ten times higher in 1 (2%), by 300,000 times, and over ten times lower in 2.", "DFT refines only the potential's lowest saddle for a stage, unless that fails. "], "molecules": {"RhH(CO)4": {"spin": "singlet", "reacting_bonds": ["Rh–H 1.58 Å, order 0.78"], "charges_e": ["Rh +0.16"], "dipole_D": 0.74, "symmetry_number": 3}, "N2H4": {"spin": "singlet", "reacting_bonds": ["H–N 1.02 Å, order 0.99"], "dipole_D": 2.04, "symmetry_number": 2}, "Rh(NH2NH)(CO)4": {"spin": "singlet", "reacting_bonds": ["Rh–N 2.07 Å, order 0.86; summed over that group's 2 donor atoms, 0.93"], "charges_e": ["Rh +0.23"], "dipole_D": 2.35, "symmetry_number": 1}, "H2": {"spin": "singlet", "reacting_bonds": ["H–H 0.76 Å, order 1.00"], "dipole_D": 0.0, "symmetry_number": 2}}, "reaction_enthalpy_at_298_K_kJ_mol": {"ωB97M-V": 102.3, "PW6B95-D3(BJ)": 93.0, "PBE0-D3(BJ)": 99.7, "r²SCAN-D4": 78.8, "CCSD(T)": 91.5, "range": "23.5 kJ/mol, 25% of their mean size", "signs": "agree"}, "of_which_zero_point_kJ_mol": -21.0, "reaction_entropy_at_298_K_J_mol_K": -33.3, "ωB97M-V_reaction_free_energy_at_1_bar_kJ_mol": {"100 °C": 115.0, "200 °C": 118.3, "300 °C": 121.2, "400 °C": 123.9}, "paths": [{"whole_spin": "singlet", "tries": 352, "path": "None was found, which doesn't show that the reaction is slow."}], "doubts": ["Some of these results are doubtful; see the notes after them."], "notes_on_the_results": {"doubts": ["In ωB97X-D3(BJ) Rh(NH2NH)(CO)4 has a singlet form at least 88 kJ/mol lower, in which a new C–N bond has formed, so it may not last."]}, "run_times": ["search over shapes, conformers and spins, with the learned potential OrbMol-v2, 4 runs (2 to 14 atoms): 12 to 101 s each on 4 vCPUs (AMD EPYC, Intel Xeon).", "ωB97X-D3(BJ) relaxations and vibrations, and single points in four functionals, in PySCF (10 atoms): 770 s on 8 vCPUs (AMD EPYC).", "ωB97X-D3(BJ) relaxations and vibrations, and single points in four functionals, in PySCF, 2 runs (2 to 6 atoms): 8 to 35 s each on 4 vCPUs (AMD EPYC).", "ωB97X-D3(BJ) relaxations and vibrations, and single points in four functionals, in PySCF (14 atoms): 1,578 s on 16 vCPUs (AMD EPYC).", "search for a reaction's path, with the learned potential OrbMol-v2, 3 runs (16 atoms): 784 to 1,198 s each on 16 vCPUs (AMD EPYC).", "CCSD(T) in a triple-zeta basis, and MP2 in that and a quadruple-zeta one, in PySCF (10 atoms): 1,965 s on 16 vCPUs (AMD EPYC).", "CCSD(T) in a triple-zeta basis, and MP2 in that and a quadruple-zeta one, in PySCF, 2 runs (2 to 6 atoms): 4 to 22 s each on 4 vCPUs (AMD EPYC).", "CCSD(T) in a triple-zeta basis, and MP2 in that and a quadruple-zeta one, in PySCF (14 atoms): 4,364 s on 32 vCPUs (AMD EPYC)."]}